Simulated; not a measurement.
{"formula": "FrSr2Nb3O10", "space_group": "P4/mmm", "property": "effective masses", "method": {"name": "r²SCAN without spin–orbit coupling or phonons, as the bare bands' conductivity masses, averaged over each edge's carriers at 300 K", "program": "The DFT code and BoltzTraP2 26.3.1"}, "notes": ["A carrier's mass is the harmonic mean over directions.", "The distance to the next band is the least at one k-point, among the states within 0.1 eV of the edge.", "Values are capped at 50 mₑ. A heavier mass is only rough, and the interpolation's noise can make it far too light.", "The remaining notes are on the crystal's structure and ground state.", "Nearly all the compounds of Fr from which the hull is built are copies of like elements' compounds, so a missing competing phase is likelier than usual.", "The gap in r²SCAN is typically 20 to 30% too narrow, by our tests."], "caution": "Some of these results are doubtful; see the notes after them.", "structure": {"cell": {"a": 3.949, "c": 15.52}, "sites": [["Fr", "1a", 0, 0, 0], ["Sr", "2g", 0, 0, 0.3572], ["Nb", "1d", 0.5, 0.5, 0.5], ["Nb", "2h", 0.5, 0.5, 0.2203], ["O", "2e", 0, 0.5, 0.5], ["O", "2h", 0.5, 0.5, 0.1068], ["O", "2h", 0.5, 0.5, 0.3745], ["O", "4i", 0, 0.5, 0.2464]], "relaxed_in": "r²SCAN", "starting_structure": "a guess, made by putting other elements into another crystal's structure, with its cell estimated from like compounds, by learned potentials and a fit to DFT's volumes"}, "values": {"electron_mass_mₑ": 0.46, "electron_masses_by_direction_mₑ": {"in the ab plane": 0.3, "along c": "over 50"}, "electron_density_of_states_mass_mₑ": 0.88, "effective_density_of_conduction_states_at_300_K_per_cm3": 2.1e+19, "conduction_bottom_at": "Γ", "distance_to_the_next_conduction_band_eV": 0.52, "hole_mass_mₑ": 3.3, "hole_masses_by_direction_mₑ": {"in the ab plane": 2.3, "along c": 24}, "hole_density_of_states_mass_mₑ": 6.7, "effective_density_of_valence_states_at_300_K_per_cm3": 4.4e+20, "valence_top_at": "A", "distance_to_the_next_valence_band_eV": 0.0}, "ground_state": {"method": "r²SCAN", "program": "dft", "energy_above_hull_meV_per_atom": 0, "magnetic_order": "none"}, "notes_on_the_results": {"notes": ["Electrons, whose edge lies at Γ: 0.30 mₑ in the ab plane and over 100000 along c, with a harmonic mean of 0.46. Their density-of-states mass, with all bands and valleys, is 0.88 mₑ. At the edge's own wavevector, the next band lies 0.54 eV higher. Among the states within 0.1 eV of the edge, that vertical distance falls to about 0.52 eV.", "Two bands meet at the valence top, to within 5 meV."], "on_the_method": {"known_error": "We have no test on bands as narrow as its holes', whose masses depend strongly on the functional, and whose real carriers often hop as small polarons, while in our tests the electrons' masses of 12 semiconductors were 8% off HSE06's."}}, "run_times": {"this_property": ["r²SCAN single point with band energies, 2 runs (16 atoms, 32 k-points): 10 s (bands at 1 k-point) and 19 s (bands at 40 k-points) on 4 vCPUs.", "r²SCAN single point with band energies, 5 runs (16 atoms, 32 k-points): from 11 s (bands at 93 k-points) to 23 s (bands at 320 k-points) on 16 vCPUs (AMD EPYC), summing to 91 s.", "BoltzTraP2, band interpolation and Boltzmann transport (16 atoms, 8 bands, 523 irreducible k-points): 17 s on 4 vCPUs (AMD EPYC).", "Together these used 27 vCPU-minutes."]}}